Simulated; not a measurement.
{"formula": "SrAl4Sb2O12", "space_group": "I4/m", "property": "effective masses", "method": {"name": "r²SCAN without spin–orbit coupling or phonons, as the bare bands' conductivity masses, averaged over each edge's carriers at 300 K", "program": "The DFT code and BoltzTraP2 26.3.1", "known_error": "In our tests against HSE06 with spin–orbit coupling, r²SCAN's mean masses were 8% off for the electrons of 12 semiconductors and 13% off for the holes of nine, which were mostly too light."}, "notes": ["A carrier's mass is the harmonic mean over directions.", "The distance to the next band is the least at one k-point, among the states within 0.1 eV of the edge.", "The remaining notes are on the crystal's structure and ground state.", "The gap in r²SCAN is typically 20 to 30% too narrow, by our tests."], "structure": {"cell": {"a": 9.792, "c": 8.779}, "sites": [["Sr", "4e", 0, 0, 0.224], ["Al", "16i", 0.1489, 0.3334, 0.1658], ["Sb", "8h", 0.1648, 0.6488, 0], ["O", "8h", 0.1489, 0.1981, 0], ["O", "8h", 0.1584, 0.4513, 0], ["O", "16i", 0.0395, 0.6679, 0.174], ["O", "16i", 0.1543, 0.1986, 0.3304]], "relaxed_in": "r²SCAN", "starting_structure": "a guess, made by putting other elements into another crystal's structure, and relaxing or resizing it with learned potentials"}, "values": {"electron_mass_mₑ": 0.45, "electron_masses_by_direction_mₑ": {"in the ab plane": 0.47, "along c": 0.42}, "electron_density_of_states_mass_mₑ": 0.44, "effective_density_of_conduction_states_at_300_K_per_cm3": 7.4e+18, "conduction_bottom_at": "Γ", "distance_to_the_next_conduction_band_eV": 1.16, "hole_mass_mₑ": 2.0, "hole_masses_by_direction_mₑ": {"in the ab plane": 1.8, "along c": 2.4}, "hole_density_of_states_mass_mₑ": 1.9, "effective_density_of_valence_states_at_300_K_per_cm3": 6.4e+19, "valence_top_at": "Γ", "distance_to_the_next_valence_band_eV": 0.3}, "ground_state": {"method": "r²SCAN", "program": "dft", "energy_above_hull_meV_per_atom": 1, "magnetic_order": "none"}, "run_times": {"this_property": ["r²SCAN single point with band energies, 6 runs (38 atoms, 3×3×3 k-mesh): from 10 s (bands at 21 k-points) to 38 s (bands at 320 k-points) on 16 vCPUs (AMD EPYC), summing to 2.3 min.", "BoltzTraP2, band interpolation and Boltzmann transport (38 atoms, 5 bands, 220 irreducible k-points): 7 s on 4 vCPUs (AMD EPYC).", "Together these used 37 vCPU-minutes."]}}